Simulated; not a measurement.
{"material": "amorphous Si₉₅Al₅ oxide", "family": "silicate, aluminate and oxynitride glasses", "design": {"Al": 5, "Mg": 0, "Sr": 0, "La": 0, "Y": 0, "Sc": 0, "Ta": 0, "Ti": 0, "nitrogen": 0}, "nominal_atomic_percent": {"Si": 31.93, "Al": 1.68, "O": 66.39}, "method": "One small cell of this glass, which a learned potential quenched from the melt. r²SCAN in the DFT code relaxed the atoms without spin, in a cell whose volume the potential had set, and HSE06 was run on the result. A gap lies between a cell's highest filled and lowest empty levels at Γ, so tail and defect states count. The formation energy is from the elements' crystals and O₂ and N₂ molecules, with no correction. The quench is many orders of magnitude faster than any real melt's, and the glass has no hydrogen or pores, so a deposited film may be denser or lighter. This composition may crystallise or unmix when it is really melted.", "check_against_measurements": "None of these values has been checked against measurements.", "atoms_in_the_cell": {"Al": 2, "O": 53, "Si": 25}, "shows_crystalline_order": false, "formation_energy_ev_per_atom": -2.895, "r2scan_gap_ev": 5.639, "hse06_gap_ev": 6.755, "relaxation": {"converged": true, "steps": 11, "energy_change_ev": -0.076, "largest_force_left_ev_per_angstrom": 0.025}, "structure_from_the_learned_potential": {"cubic_cell_side_angstrom": 10.612, "positions_angstrom": {"Al": [[5.406, 8.981, 0.969], [3.639, 7.587, 6.498]], "O": [[9.042, 4.429, 0.119], [9.822, 9.934, 4.155], [4.928, 4.59, 8.736], [1.418, 3.653, 6.254], [1.203, 3.13, 3.555], [3.564, 6.773, 2.184], [4.846, 8.937, 2.861], [10.432, 7.408, 4.566], [0.35, 4.173, 8.752], [3.667, 6.178, 10.144], [9.566, 10.252, 0.183], [7.195, 3.437, 4.798], [10.204, 6.024, 1.827], [0.063, 8.52, 2.191], [8.336, 9.158, 8.705], [0.1, 5.882, 6.748], [0.847, 9.618, 6.281], [6.287, 10.398, 0.641], [1.575, 7.223, 0.513], [0.225, 1.418, 1.764], [4.814, 10.594, 7.824], [9.689, 7.685, 10.468], [3.697, 7.441, 4.809], [2.5, 5.414, 7.856], [5.465, 2.126, 1.295], [0.758, 3.788, 0.825], [3.863, 8.624, 0.327], [9.716, 3.279, 5.283], [6.686, 2.978, 7.625], [2.756, 2.528, 1.488], [9.915, 2.09, 10.028], [6.36, 0.497, 3.155], [0.367, 9.209, 8.814], [3.974, 2.309, 8.408], [2.251, 0.287, 8.26], [4.863, 3.363, 6.153], [7.587, 5.624, 1.949], [6.43, 1.155, 5.882], [8.236, 7.993, 3.167], [2.588, 8.392, 7.529], [3.757, 0.726, 10.4], [6.681, 9.281, 6.592], [8.795, 7.741, 6.562], [8.168, 1.503, 1.403], [3.81, 0.565, 2.592], [6.512, 7.717, 1.129], [8.636, 5.605, 5.028], [5.911, 6.742, 3.537], [9.081, 3.906, 2.896], [0.555, 1.27, 5.334], [4.67, 6.825, 7.605], [9.05, 10.467, 6.546], [4.633, 10.226, 5.109]], "Si": [[10.356, 3.647, 10.156], [1.221, 2.708, 1.968], [1.08, 4.758, 7.412], [4.916, 10.458, 3.525], [9.003, 4.962, 1.654], [9.763, 8.46, 3.511], [5.067, 3.316, 7.81], [7.1, 7.058, 2.45], [8.224, 9.162, 7.091], [5.623, 10.484, 6.413], [10.353, 10.523, 5.562], [8.632, 4.092, 4.448], [4.437, 7.383, 3.4], [9.663, 6.634, 5.767], [9.627, 9.101, 9.678], [1.514, 9.533, 7.747], [3.917, 5.824, 8.607], [6.649, 1.014, 1.594], [0.637, 2.843, 5.069], [3.948, 1.5, 1.222], [3.167, 7.22, 0.638], [9.606, 1.144, 0.714], [0.094, 7.353, 1.077], [3.706, 0.767, 8.763], [6.401, 2.748, 5.997]]}}, "structure_relaxed_by_dft": {"cubic_cell_side_angstrom": 10.612, "positions_angstrom": {"Al": [[5.425, 8.958, 0.919], [3.531, 7.422, 6.514]], "O": [[9.081, 4.486, 0.124], [9.767, 9.93, 4.187], [4.912, 4.568, 8.736], [1.437, 3.62, 6.282], [1.224, 3.129, 3.57], [3.568, 6.765, 2.174], [4.853, 8.9, 2.853], [10.427, 7.415, 4.579], [0.428, 4.225, 8.786], [3.581, 6.119, 10.143], [9.562, 10.302, 0.164], [7.219, 3.437, 4.809], [10.206, 6.076, 1.869], [0.072, 8.568, 2.225], [8.298, 9.159, 8.735], [0.105, 5.872, 6.729], [0.869, 9.621, 6.249], [6.284, 10.394, 0.618], [1.568, 7.285, 0.521], [0.196, 1.452, 1.779], [4.83, 10.592, 7.802], [9.679, 7.735, 10.514], [3.666, 7.373, 4.815], [2.54, 5.481, 7.725], [5.454, 2.12, 1.291], [0.771, 3.819, 0.866], [3.894, 8.584, 0.267], [9.74, 3.35, 5.306], [6.667, 2.956, 7.635], [2.745, 2.489, 1.483], [9.932, 2.149, 10.035], [6.359, 0.473, 3.131], [0.328, 9.213, 8.785], [3.945, 2.297, 8.369], [2.268, 0.231, 8.249], [4.878, 3.367, 6.145], [7.595, 5.615, 1.976], [6.449, 1.156, 5.859], [8.237, 7.983, 3.16], [2.526, 8.307, 7.535], [3.766, 0.725, 10.377], [6.698, 9.282, 6.588], [8.823, 7.748, 6.601], [8.151, 1.535, 1.382], [3.822, 0.515, 2.555], [6.526, 7.701, 1.125], [8.618, 5.631, 5.033], [5.909, 6.718, 3.546], [9.114, 3.928, 2.903], [0.516, 1.28, 5.326], [4.681, 6.841, 7.63], [9.067, 10.464, 6.597], [4.653, 10.21, 5.096]], "Si": [[10.393, 3.696, 10.175], [1.225, 2.712, 1.982], [1.099, 4.77, 7.396], [4.925, 10.415, 3.505], [9.023, 4.994, 1.665], [9.747, 8.458, 3.529], [5.056, 3.309, 7.8], [7.09, 7.051, 2.456], [8.226, 9.16, 7.118], [5.641, 10.485, 6.397], [10.336, 10.52, 5.577], [8.638, 4.12, 4.45], [4.434, 7.352, 3.412], [9.655, 6.643, 5.772], [9.607, 9.121, 9.684], [1.504, 9.502, 7.728], [3.928, 5.82, 8.614], [6.639, 1.009, 1.579], [0.638, 2.855, 5.077], [3.949, 1.475, 1.213], [3.165, 7.21, 0.637], [9.6, 1.191, 0.704], [0.096, 7.403, 1.107], [3.71, 0.752, 8.741], [6.408, 2.753, 6.004]]}}, "run_times": ["a learned potential's quench at 7 K/ps in LAMMPS, 4 melts to a run, 4 runs (399 to 401 atoms): 2,878 to 3,019 s each on 4 vCPUs (Intel Xeon).", "a learned potential's quench of 6 small cells in LAMMPS (80 atoms): 178 s on 4 vCPUs (Intel Xeon).", "r²SCAN relaxation, 6 runs (80 atoms): 15 to 34 s each on 16 vCPUs (AMD EPYC).", "r²SCAN single point, 6 runs (80 atoms): 5 to 7 s each on 16 vCPUs (AMD EPYC).", "HSE06 single point, 6 runs (80 atoms): 11 to 37 s each on 16 vCPUs (AMD EPYC, Intel Xeon)."]}